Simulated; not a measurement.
{"formula": "Fr2TcBr6", "space_group": "Fm-3m", "property": "magnetic ordering temperature, exchange couplings and magnons", "method": {"name": "r²SCAN+rVV10 fit to collinear orders' energies, with a classical Monte Carlo", "program": "The DFT code and UppASD 6.0.2", "known_error": "On insulators in our tests, it came within a quarter of the measured ordering temperature for 8 of 17, and was mostly too high."}, "notes": ["The couplings are from the energies of collinear orders, with the relaxed crystal held. 8 runs were made, in cells of up to 36 atoms. The k-meshes have 9 to 27 points.", "The Curie–Weiss temperature is much rougher than an ordering temperature, and can have the wrong sign where couplings compete.", "A coupling's neighbours are the number of such pairs that an atom of its first site has, on average.", "With the same couplings, quantum spins S would have mean-field and Curie–Weiss temperatures (S + 1)/S times as large as these classical ones.", "The values leave out spin–orbit coupling.", "The remaining notes are on the crystal's structure and ground state.", "Nearly all the compounds of Fr from which the hull is built are copies of like elements' compounds, so a missing competing phase is likelier than usual.", "Without a U, the gap in r²SCAN+rVV10 of a compound with moments on an open d shell can be several times too narrow.", "r²SCAN+rVV10 can choose the wrong magnetic order, or give one to a crystal that really has none."], "caution": "Some of these results are doubtful; see the notes after them.", "values": {"neel_temperature_K": null, "mean_field_temperature_K": 13, "curie_weiss_temperature_K": -39, "model_keeps_the_order": true, "magnon_bandwidth_meV": 4.5, "fastest_magnon_speed_km_per_s": 3.7, "mean_spins_with_what_they_induce_μB": {"Tc": 3.0}, "chief_couplings": [{"pair": "Tc–Tc", "distance_Å": 7.61, "neighbours": 12, "spins": "67% opposed", "J_meV": -0.84}]}, "structure": {"cell": {"a": 10.757}, "sites": [["Fr", "8c", 0.25, 0.25, 0.25], ["Tc", "4a", 0, 0, 0], ["Br", "24e", 0.235, 0, 0]], "relaxed_in": "r²SCAN+rVV10", "starting_structure": "a guess, made by putting other elements into another crystal's structure, with its cell estimated from like compounds, by learned potentials and a fit to DFT's volumes"}, "ground_state": {"method": "r²SCAN+rVV10", "program": "dft", "energy_above_hull_meV_per_atom": 0, "magnetic_order": "antiferromagnetic"}, "notes_on_the_results": {"notes": ["They are fitted to E = −Σ J e·e over pairs of unit vectors, so a positive J favours parallel spins. There is 1 coupling, out to 7.6 Å, which takes in those of longer bonds. The fit misses the energies by 0.01 meV per spin, where those energies span 6.8 meV per spin.", "All of one atom's couplings add up to: Tc +3.37 meV. In such a sum each counts as positive where it favours this order. In the model, parallel spins lie 6.7 meV per spin above this order, with the structure held.", "In the model this order is stable against every small turn, so no spiral, canting or other order lies lower.", "In a classical Monte Carlo (UppASD) it orders at 4.3 K, against 13 K in mean field. In two directions or three the order has next to no stiffness against a slow twist, since its couplings are weak there, or cancel. The Monte Carlo's figure then rests on what little holds the order together, and on the shape of the sample that was simulated, so it isn't given as a value. Whether and where the real crystal orders would also depend on quantum fluctuations and on the anisotropy, which is left out.", "The magnons are from linear spin-wave theory without anisotropy. The long waves' speed in the slowest direction couldn't be settled."]}, "run_times": {"this_property": ["r²SCAN+rVV10 single point, 4 runs (18 atoms, spin-polarised): from 36 s (3×3×3 k-mesh) to 2.4 min (25 k-points) on 4 vCPUs, summing to 5.3 min.", "r²SCAN+rVV10 single point, 4 runs (36 atoms, spin-polarised): from 79 s (18 k-points) to 2.4 min (9 k-points) on 16 vCPUs (Intel Xeon), summing to 7.2 min.", "UppASD, classical Heisenberg Monte Carlo temperature scan with the model's ground state and spin waves (2 spins and 12 couplings per cell, supercells of some thousands of spins): 20 s on 16 vCPUs (Intel Xeon).", "Together these used 2.4 vCPU-hours."]}}